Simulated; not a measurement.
{"formula": "RbSnCl2F", "space_group": "P2_1/m", "property": "orbital make-up of the electronic states", "method": {"name": "r²SCAN+rVV10, with Löwdin's projections of the states", "program": "our DFT code", "known_error": "In our tests on 61 crystals, our DFT code and VASP agreed within 0.05 eV on a centre and 1 point on a share nine times in ten, but another choice of orbitals often changes a share by 10 to 60% of itself, and typically moves a centre by 0.1 eV, or by 0.3 for an early metal's d and 0.7 for a metal's p."}, "notes": ["Our DFT code projects the states on free atoms' orbitals, made orthogonal by Löwdin's method, and our own script averages over energy, so counts and shares are approximate.", "A shell's centre is the mean energy of the middle 80% of its filled states, over all its element's atoms, and its marks are the means around their 10% and 90% points. Its count includes its share of the bonds, so a formally empty shell has one too.", "What a shell has below the lowest energy that is counted, as in the 2s bands of N, O and F, is left out, so its count can be short.", "Energies are from the valence-band top, and states are counted down to −12 eV, or −17 for Rb 4p and Sn 5s. A shell may have gaps between its marks, so its centre is a mean and needn't be a level. Weight in a distant band can pull a mark far out, and the centre too.", "The shares of the highest filled and the lowest empty state are means over any states that are degenerate with them. Those within 0.3 eV can differ, since a flatter band nearby can outweigh that state.", "The rest of the states lies in shells that aren't named, such as most elements' outer s, or in no orbital, as between the atoms. Most metals' empty p shells aren't projected on, so their neighbours' counts and shares take in part of that weight.", "These states are calculated without spin–orbit coupling, which would split Rb 4p and Sn 5p.", "The remaining notes are on the crystal's structure and ground state.", "The gap of a halide in r²SCAN+rVV10 is typically 25 to 35% too narrow, by our tests."], "values": {"filled_shells": {"Rb 4p": {"electrons_per_atom": 6.0, "centre_eV": -9.33, "lower_mark_eV": -9.5, "upper_mark_eV": -9.2}, "Sn 5s": {"electrons_per_atom": 1.8, "centre_eV": -4.14, "lower_mark_eV": -6.7, "upper_mark_eV": -0.2}, "Sn 5p": {"electrons_per_atom": 1.1, "centre_eV": -3.29, "lower_mark_eV": -4.5, "upper_mark_eV": -0.8}, "Cl 3p": {"electrons_per_atom": 5.5, "centre_eV": -2.33, "lower_mark_eV": -3.9, "upper_mark_eV": -1.0}, "F 2p": {"electrons_per_atom": 5.7, "centre_eV": -3.92, "lower_mark_eV": -5.8, "upper_mark_eV": -2.8}}, "shares_within_0.3_eV_of_the_valence_band_top_percent": {"Cl 3p": 50, "Sn 5s": 38, "Sn 5p": 6, "F 2p": 4, "the rest": 2}, "shares_within_0.3_eV_of_the_conduction_band_bottom_percent": {"Sn 5p": 71, "Cl 3p": 8, "F 2p": 2, "the rest": 18}, "shares_of_the_highest_filled_state_percent": {"Cl 3p": 50, "Sn 5s": 40, "Sn 5p": 5, "F 2p": 4, "the rest": 1}, "shares_of_the_lowest_empty_state_percent": {"Sn 5p": 70, "Cl 3p": 5, "F 2p": 3, "the rest": 22}}, "structure": {"cell": {"a": 7.964, "b": 4.156, "c": 7.996, "beta": 106.48}, "sites": [["Rb", "2e", 0.1624, 0.25, 0.3471], ["Sn", "2e", 0.64, 0.25, 0.1684], ["Cl", "2e", 0.1455, 0.25, 0.8964], ["Cl", "2e", 0.5171, 0.25, 0.6884], ["F", "2e", 0.8209, 0.25, 0.4069]], "relaxed_in": "r²SCAN+rVV10", "starting_structure": "a guess, made by putting other elements into another crystal's structure, and relaxing or resizing it with learned potentials"}, "ground_state": {"method": "r²SCAN+rVV10", "program": "our DFT code", "energy_above_hull_meV_per_atom": 0, "magnetic_order": "none"}, "notes_on_the_results": {"notes": ["The highest energy at which Rb 4p holds most of the states is −9.17 eV, and the next band begins 2.40 eV above that.", "The remaining notes are on the crystal's structure and ground state.", "The crystal's relaxation began in space group P-1 with 10 atoms in the primitive cell, and ended within 0.03 Å of the higher symmetry of space group P2_1/m."]}, "run_times": {"this_property": ["Our DFT code, r²SCAN+rVV10 single point with density of states (10 atoms, 96 k-points, 832-point k-mesh for the density of states): 54 s on 16 vCPUs (Intel Xeon)."]}}